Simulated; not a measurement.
{"material": "Pca2₁ ZrO₂(100) on Cmcm MgTi₂O₅(110)", "family": "junctions of semiconductors and insulators", "design": {"substrate": "MgTi2O5", "film": "ZrO2 Pca2_1", "fit": 1}, "method": "One abrupt interface between two stoichiometric slabs in vacuum, at 0 K, with the film strained to the substrate. Indices are on the axes of each space group's standard setting. Each crystal was relaxed beforehand in r²SCAN+rVV10 in VASP. The learned potential PET-MAD ranked its faces and endings, and with D3 chose the arrangement, and but for magnetic metals and some other magnets set the film's thinning and inner displacements and each slab's far face, which DFT holds as they are. r²SCAN+rVV10 in our DFT code (PAW, 480 eV, dipole correction) relaxed up to 6 Å on each side of the interface, and the same atoms of each slab alone, for up to three pairs of endings. The values are those of the pair with the highest work of separation less the cost of its two cuts, which is the potential's less what the bare slabs gain in DFT. Band edges are those of the unstrained bulk crystals in HSE06, plus any spin–orbit shift from r²SCAN in VASP, lined up by the atoms' potentials in each slab's middle, and followed to the interface along any field there.", "check_against_measurements": {"summary": "The valence offsets were compared with published measurements on 103 pairs, whatever face was measured, and the conduction offsets on 40, many of them derived from measured gaps. They were 0.91 and 0.93 eV off (root mean square). Half of the valence offsets were within 0.38 eV, but 19 missed by over 1 eV, and the worst by 3.9 eV. Sorted afterwards, those with a face that is said to be made neutral by a partly filled plane, or with a warning of a field, did no better than predicting no change, and those with a gap of over 6 eV were about 1.2 eV off. The work and the dipole are unchecked. About a fifth of the library was added after this comparison: most of its magnets, ordered alloys and semimetals, every crystal of over 24 atoms, and those with Pr, Nd or a noble gas.", "properties": {"valence offset": {"bar": "missed, with a mean error in a change of 0.92 eV, against a bar of 0.35 and 1.76 for predicting no change", "least_change_taken_as_resolved": "0.95 eV"}, "conduction offset": {"bar": "missed, with a mean error in a change of 0.70 eV, against a bar of 0.35 and 1.42 for predicting no change", "least_change_taken_as_resolved": "0.95 eV"}}}, "known_limit": "Our DFT code often warns that a k-mesh, which is shifted off Γ, lacks the crystal's symmetry. For 107 bulk crystals with that warning, the HSE06 gaps were within 0.1 eV of VASP's. Its effect on the slabs is untested.", "warnings": ["Nothing tests how far the two crystals would react in time, or whether this interface could be grown. Other faces, endings or oxygen contents can give very different values."], "caution": "Some of these results are doubtful; see the notes after them.", "substrate": {"formula": "MgTi2O5", "space_group": "Cmcm", "lattice_lengths_A": [3.732, 9.705, 9.969], "face": "(110)", "cells_in_the_ending": 1, "outer_planes_before_relaxing": "O₂, MgTi₂O at 0.5 Å, O₂ at 0.9 Å, O₂ at 1.3 Å", "on_the_relaxed_bare_face": "each element's outermost atom lies at a depth of 0.0 Å for O, 0.4 Å for Mg and 0.7 Å for Ti", "hse06_gap_eV": 4.45, "r2scan_rvv10_gap_without_spin_orbit_coupling_eV": 3.23, "spin_orbit_coupling_included": false, "bare_ionisation_energy_eV": 7.73, "bare_electron_affinity_eV": 3.28}, "film": {"formula": "ZrO2", "space_group": "Pca2_1", "lattice_lengths_A": [5.272, 5.064, 5.085], "face": "(100)", "cells_in_the_ending": 1, "outer_planes_before_relaxing": "O, O at 0.5 Å, Zr at 1.1 Å, Zr at 1.4 Å (the cut goes through a plane of O₂, and leaves it partly filled, with O)", "on_the_relaxed_bare_face": "each element's outermost atom lies at a depth of 0.0 Å for O and 0.9 Å for Zr", "note": "The lattice lengths are the unstrained crystal's, and the bare levels the strained film's.", "hse06_gap_eV": 5.5, "r2scan_rvv10_gap_without_spin_orbit_coupling_eV": 4.39, "spin_orbit_coupling_included": true, "bare_ionisation_energy_eV": 8.54, "bare_electron_affinity_eV": 3.04}, "fit": "2 cells of ZrO₂(100) on 1 of MgTi₂O₅(110), with [001] along [1-10], in 51.8 Å² and 180 atoms; the film is strained by +2.2% and −1.6% in the plane and +0.2% along its normal", "values": {"valence_offset_eV": 0.05, "conduction_offset_eV": 1.1, "work_of_separation_J_per_m2": 1.48, "shortest_distance_across_A": 1.9, "interface_dipole_eV": 0.87, "alignment": "between types I and II, as the two valence edges are nearly level"}, "standard_errors": {}, "definitions": {"valence_offset_eV": "The film's valence edge less the substrate's.", "conduction_offset_eV": "The film's conduction edge less the substrate's.", "work_of_separation_J_per_m2": "The energy to part the interface into two relaxed slabs, with the film still strained.", "shortest_distance_across_A": "The shortest distance between an atom of the substrate and one of the film.", "interface_dipole_eV": "How far joining raises the film's levels against the substrate's, from where a common vacuum level puts them."}, "search": ["the learned potential PET-MAD, with D3's dispersion, relaxed 32 placings, and has a work of separation of 1.53 J/m² for this one", "MgTi₂O₅ ends, before relaxing and in one cell of its face, in O₂, MgTi₂O at 0.5 Å, O₂ at 0.9 Å, O₂ at 1.3 Å", "ZrO₂ ends, before relaxing and in one cell of its face, in O, O at 0.5 Å, Zr at 1.1 Å, Zr at 1.4 Å (the cut goes through a plane of O₂, and leaves it partly filled, with O)"], "other_endings": [], "bonding": "shortest distance across 1.90 Å (O–Ti, the film's atom first); contacts within 1.17 times their covalent radii and 0.7 Å of both atoms' shortest: O–Ti 3.9 per nm² at 1.90–1.91 Å, O–Mg 1.9 per nm² at 2.07 Å, Zr–O 7.7 per nm² at 2.20–2.49 Å", "structure": {"cell_A": [[5.199, 0.0, 0.0], [0.0, 9.969, 0.0], [0.0, 0.0, 51.84]], "symbols": "O O O Mg Ti Ti O O O O Ti Ti Mg O O O O O O Mg Ti Ti O O O O Ti Ti Mg O O O O O O Mg Ti Ti O O O O Ti Ti Mg O O O O O O Mg Ti Ti O O O O Ti Ti Mg O O O O O O Mg Ti Ti O O O O Ti Ti Mg O O O O O O Mg Ti Ti O O O O Ti Ti Mg O O O O O Zr Zr O O O O Zr Zr O O O O Zr Zr O O O O Zr Zr O O O O Zr Zr O O O O Zr Zr O O O O Zr Zr O O O O Zr Zr O O O O Zr Zr O O O O Zr Zr O O O O Zr Zr O O O O Zr Zr O O O O Zr Zr O O O O Zr Zr O O", "substrate_atoms": 96, "positions_from_the_learned_potential_A": [[4.05, 9.41, 6.65], [4.04, 5.54, 6.65], [4.89, 2.49, 6.87], [4.97, 7.48, 7.05], [0.21, 4.3, 7.33], [0.21, 0.69, 7.33], [1.19, 8.85, 7.31], [1.19, 6.1, 7.3], [1.95, 1.11, 7.85], [1.95, 3.88, 7.85], [2.77, 5.63, 8.03], [2.77, 9.32, 8.03], [3.24, 2.49, 8.38], [3.5, 7.48, 8.43], [4.42, 0.7, 8.84], [4.42, 4.29, 8.84], [2.53, 9.38, 10.06], [2.53, 5.58, 10.06], [3.37, 2.49, 10.43], [3.56, 7.48, 10.45], [4.14, 4.32, 10.76], [4.14, 0.66, 10.76], [4.94, 8.84, 11.0], [4.94, 6.11, 11.0], [0.56, 1.13, 11.4], [0.56, 3.86, 11.4], [1.36, 5.65, 11.63], [1.36, 9.3, 11.63], [1.94, 2.49, 11.85], [2.13, 7.48, 11.93], [3.0, 0.62, 12.26], [3.0, 4.36, 12.26], [1.18, 9.35, 13.56], [1.18, 5.61, 13.56], [2.04, 2.49, 13.89], [2.24, 7.48, 13.97], [2.81, 4.32, 14.19], [2.81, 0.67, 14.19], [3.59, 8.84, 14.49], [3.59, 6.12, 14.49], [4.44, 1.13, 14.81], [4.44, 3.85, 14.81], [0.03, 5.65, 15.12], [0.03, 9.3, 15.12], [0.6, 2.49, 15.34], [0.79, 7.48, 15.41], [1.66, 0.62, 15.74], [1.66, 4.36, 15.74], [5.04, 9.35, 17.04], [5.04, 5.61, 17.04], [0.7, 2.49, 17.37], [0.9, 7.48, 17.45], [1.47, 4.32, 17.67], [1.47, 0.67, 17.67], [2.25, 8.84, 17.97], [2.25, 6.12, 17.97], [3.1, 1.13, 18.3], [3.1, 3.85, 18.3], [3.89, 5.65, 18.6], [3.89, 9.3, 18.6], [4.46, 2.49, 18.82], [4.65, 7.48, 18.89], [0.32, 0.62, 19.23], [0.32, 4.36, 19.23], [3.7, 9.35, 20.52], [3.7, 5.61, 20.52], [4.56, 2.49, 20.86], [4.76, 7.48, 20.93], [0.14, 4.3, 21.17], [0.13, 0.68, 21.17], [0.9, 8.85, 21.47], [0.92, 6.11, 21.44], [1.76, 1.14, 21.76], [1.78, 3.85, 21.76], [2.54, 5.65, 22.06], [2.54, 9.32, 22.07], [3.13, 2.5, 22.32], [3.28, 7.46, 22.4], [4.18, 0.67, 22.71], [4.22, 4.34, 22.7], [2.36, 9.43, 23.96], [2.33, 5.43, 23.98], [3.21, 2.59, 24.38], [3.46, 7.49, 24.43], [3.92, 4.42, 24.65], [3.97, 0.66, 24.67], [4.75, 8.9, 24.9], [4.87, 6.09, 24.63], [0.42, 1.19, 25.19], [0.26, 3.8, 25.68], [1.2, 5.76, 25.55], [1.23, 9.35, 25.5], [1.81, 2.51, 25.7], [1.79, 7.5, 25.62], [2.8, 0.54, 26.22], [3.07, 4.9, 26.33], [3.64, 4.93, 45.19], [0.9, 2.4, 45.0], [2.32, 1.11, 44.26], [4.86, 3.68, 44.08], [3.28, 2.61, 43.39], [1.02, 0.01, 43.14], [3.6, 0.02, 42.59], [0.59, 2.64, 42.26], [2.29, 3.72, 41.66], [4.87, 1.09, 41.35], [3.09, 2.09, 40.76], [0.99, 4.72, 40.35], [3.59, 4.72, 40.02], [0.43, 2.07, 39.56], [2.3, 1.08, 39.02], [4.9, 3.75, 38.68], [3.03, 2.75, 38.15], [1.0, 0.11, 37.63], [3.6, 0.11, 37.43], [0.43, 2.75, 36.92], [2.3, 3.75, 36.38], [4.9, 1.08, 36.04], [3.03, 2.07, 35.51], [0.99, 4.71, 34.99], [3.59, 4.71, 34.79], [0.43, 2.07, 34.27], [2.3, 1.08, 33.74], [4.9, 3.75, 33.4], [3.03, 2.75, 32.86], [1.01, 0.09, 32.41], [3.59, 0.1, 32.06], [0.41, 2.79, 31.55], [2.32, 3.75, 31.08], [4.73, 1.19, 30.73], [2.97, 2.15, 30.09], [1.26, 4.89, 29.82], [3.81, 4.82, 29.29], [0.33, 2.21, 28.6], [2.08, 1.05, 28.33], [4.6, 3.75, 27.71], [2.86, 2.71, 27.46], [0.83, 9.55, 27.36], [3.64, 9.92, 45.19], [0.9, 7.39, 45.0], [2.32, 6.09, 44.26], [4.86, 8.67, 44.08], [3.28, 7.59, 43.39], [1.02, 5.0, 43.14], [3.6, 5.0, 42.59], [0.59, 7.62, 42.26], [2.29, 8.7, 41.66], [4.87, 6.07, 41.35], [3.09, 7.08, 40.76], [0.99, 9.71, 40.35], [3.59, 9.7, 40.02], [0.43, 7.05, 39.56], [2.3, 6.06, 39.02], [4.9, 8.73, 38.68], [3.03, 7.74, 38.15], [1.0, 5.1, 37.63], [3.6, 5.1, 37.43], [0.43, 7.74, 36.92], [2.3, 8.73, 36.38], [4.9, 6.06, 36.04], [3.03, 7.05, 35.51], [0.99, 9.69, 34.99], [3.59, 9.69, 34.79], [0.43, 7.05, 34.27], [2.3, 6.06, 33.74], [4.9, 8.73, 33.4], [3.03, 7.74, 32.86], [1.03, 5.05, 32.41], [3.64, 5.1, 32.07], [0.54, 7.66, 31.76], [2.2, 8.68, 31.06], [5.05, 6.0, 30.79], [3.56, 7.3, 30.1], [0.91, 9.95, 29.89], [3.45, 9.8, 29.34], [1.08, 7.39, 29.37], [2.42, 6.13, 28.41], [4.79, 8.49, 28.55], [3.63, 7.4, 27.45], [0.72, 5.58, 27.38]], "relaxed_positions_A": [[4.05, 9.41, 6.65], [4.04, 5.54, 6.65], [4.89, 2.49, 6.87], [4.97, 7.48, 7.05], [0.21, 4.3, 7.33], [0.21, 0.69, 7.33], [1.19, 8.85, 7.31], [1.19, 6.1, 7.3], [1.95, 1.11, 7.85], [1.95, 3.88, 7.85], [2.77, 5.63, 8.03], [2.77, 9.32, 8.03], [3.24, 2.49, 8.38], [3.5, 7.48, 8.43], [4.42, 0.7, 8.84], [4.42, 4.29, 8.84], [2.53, 9.38, 10.06], [2.53, 5.58, 10.06], [3.37, 2.49, 10.43], [3.56, 7.48, 10.45], [4.14, 4.32, 10.76], [4.14, 0.66, 10.76], [4.94, 8.84, 11.0], [4.94, 6.11, 11.0], [0.56, 1.13, 11.4], [0.56, 3.86, 11.4], [1.36, 5.65, 11.63], [1.36, 9.3, 11.63], [1.94, 2.49, 11.85], [2.13, 7.48, 11.93], [3.0, 0.62, 12.26], [3.0, 4.36, 12.26], [1.18, 9.35, 13.56], [1.18, 5.61, 13.56], [2.04, 2.49, 13.89], [2.24, 7.48, 13.97], [2.81, 4.32, 14.19], [2.81, 0.67, 14.19], [3.59, 8.84, 14.49], [3.59, 6.12, 14.49], [4.44, 1.13, 14.81], [4.44, 3.85, 14.81], [0.03, 5.65, 15.12], [0.03, 9.3, 15.12], [0.6, 2.49, 15.34], [0.79, 7.48, 15.41], [1.66, 0.62, 15.74], [1.66, 4.36, 15.74], [5.04, 9.35, 17.04], [5.04, 5.61, 17.04], [0.7, 2.49, 17.37], [0.9, 7.48, 17.45], [1.47, 4.32, 17.67], [1.47, 0.67, 17.67], [2.25, 8.84, 17.97], [2.25, 6.12, 17.97], [3.1, 1.13, 18.3], [3.1, 3.85, 18.3], [3.89, 5.65, 18.6], [3.89, 9.3, 18.6], [4.46, 2.49, 18.82], [4.65, 7.48, 18.89], [0.32, 0.62, 19.23], [0.32, 4.36, 19.23], [3.7, 9.35, 20.52], [3.7, 5.61, 20.52], [4.56, 2.49, 20.86], [4.76, 7.48, 20.93], [0.14, 4.31, 21.16], [0.13, 0.68, 21.16], [0.91, 8.85, 21.46], [0.92, 6.11, 21.44], [1.76, 1.14, 21.76], [1.78, 3.85, 21.75], [2.55, 5.65, 22.05], [2.54, 9.32, 22.06], [3.14, 2.5, 22.32], [3.28, 7.46, 22.4], [4.18, 0.67, 22.72], [4.22, 4.34, 22.71], [2.36, 9.41, 23.96], [2.34, 5.44, 23.99], [3.22, 2.59, 24.38], [3.46, 7.49, 24.43], [3.92, 4.42, 24.64], [3.97, 0.66, 24.67], [4.75, 8.89, 24.9], [4.87, 6.09, 24.64], [0.42, 1.19, 25.2], [0.27, 3.8, 25.67], [1.2, 5.76, 25.55], [1.23, 9.34, 25.51], [1.81, 2.5, 25.7], [1.79, 7.5, 25.64], [2.8, 0.55, 26.22], [3.08, 4.9, 26.34], [3.66, 4.93, 45.19], [0.91, 2.4, 45.0], [2.34, 1.1, 44.26], [4.87, 3.68, 44.08], [3.29, 2.6, 43.39], [1.03, 0.01, 43.14], [3.62, 0.01, 42.59], [0.6, 2.63, 42.26], [2.31, 3.71, 41.66], [4.89, 1.08, 41.35], [3.1, 2.09, 40.76], [1.01, 4.72, 40.35], [3.6, 4.71, 40.02], [0.44, 2.06, 39.56], [2.32, 1.07, 39.02], [4.92, 3.74, 38.68], [3.05, 2.75, 38.15], [1.02, 0.11, 37.63], [3.62, 0.11, 37.43], [0.45, 2.75, 36.92], [2.32, 3.74, 36.38], [4.91, 1.07, 36.04], [3.04, 2.06, 35.51], [1.01, 4.7, 34.99], [3.61, 4.7, 34.79], [0.44, 2.06, 34.27], [2.32, 1.07, 33.74], [4.92, 3.74, 33.4], [3.05, 2.75, 32.86], [1.02, 0.09, 32.42], [3.6, 0.1, 32.06], [0.42, 2.79, 31.55], [2.33, 3.75, 31.08], [4.73, 1.2, 30.73], [2.97, 2.14, 30.1], [1.27, 4.88, 29.83], [3.83, 4.8, 29.29], [0.32, 2.19, 28.6], [2.08, 1.04, 28.33], [4.6, 3.74, 27.69], [2.86, 2.7, 27.47], [0.84, 9.53, 27.37], [3.66, 9.91, 45.19], [0.91, 7.38, 45.0], [2.34, 6.09, 44.26], [4.87, 8.66, 44.08], [3.29, 7.59, 43.39], [1.03, 4.99, 43.14], [3.62, 5.0, 42.59], [0.6, 7.62, 42.26], [2.31, 8.69, 41.66], [4.89, 6.07, 41.35], [3.1, 7.07, 40.76], [1.01, 9.7, 40.35], [3.6, 9.7, 40.02], [0.44, 7.05, 39.56], [2.32, 6.06, 39.02], [4.92, 8.73, 38.68], [3.05, 7.73, 38.15], [1.02, 5.09, 37.63], [3.62, 5.09, 37.43], [0.45, 7.73, 36.92], [2.32, 8.73, 36.38], [4.91, 6.06, 36.04], [3.04, 7.05, 35.51], [1.01, 9.69, 34.99], [3.61, 9.69, 34.79], [0.44, 7.05, 34.27], [2.32, 6.06, 33.74], [4.92, 8.73, 33.4], [3.05, 7.73, 32.86], [1.04, 5.05, 32.41], [3.65, 5.1, 32.07], [0.55, 7.66, 31.77], [2.21, 8.68, 31.05], [5.06, 6.0, 30.79], [3.57, 7.3, 30.11], [0.9, 9.94, 29.89], [3.45, 9.79, 29.34], [1.09, 7.38, 29.37], [2.43, 6.12, 28.4], [4.79, 8.49, 28.55], [3.65, 7.4, 27.46], [0.73, 5.57, 27.38]], "largest_force_eV_per_A": 0.045}, "notes_on_the_results": {"warnings": ["ZrO₂'s bare levels, and so the dipole, are those of its partly filled plane, and may be far from a real surface's. So may the line-up, where the crystals hardly bond."]}, "run_times": ["structure search with the learned potential PET-MAD and D3 (180 atoms): 398 s on 16 vCPUs (AMD EPYC).", "r²SCAN+rVV10 potentials and edges of a bulk crystal in our DFT code, 2 runs (12 to 16 atoms): 8 to 15 s each on 16 vCPUs (Intel Xeon).", "HSE06 band edges of a bulk crystal in our DFT code, 2 runs (12 to 16 atoms): 8 to 21 s each on 16 vCPUs (AMD EPYC, Intel Xeon).", "r²SCAN+rVV10 relaxation of a slab in our DFT code, 3 runs (84 to 180 atoms): 78 to 401 s each on 16 vCPUs (AMD EPYC, Intel Xeon).", "r²SCAN+rVV10 single point of a slab in our DFT code, 3 runs (84 to 180 atoms): 28 to 178 s each on 16 vCPUs (AMD EPYC)."]}